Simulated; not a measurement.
{"formula": "Rb2Ti3O7", "space_group": "P2_1/m", "property": "Bader charges", "method": {"name": "r²SCAN, with Bader's analysis of the density", "program": "our DFT code", "known_error": "In our tests on over 100 crystals, our DFT code's and VASP's mean charges of an element differed by 0.01 e in the median, and by about 0.3 e at most, in perchlorates, where our DFT code's match a calculation with all the electrons."}, "notes": ["Sites are numbered by element in the order of the structure's list, and are given only where an element's atoms differ by 0.05 e or more.", "A Bader charge is not an oxidation state: in a salt it's usually smaller, and in an alloy it also counts how the atoms share the space.", "Our own script averages the atoms' charges, and gives any maximum of the density on a bond between two like atoms of a non-metal or metalloid to those atoms.", "The remaining notes are on the crystal's structure and ground state.", "In a wide-gap oxide of Ti, V, Nb, Ta, Mo or W, the gap in r²SCAN is typically 0 to 15% below the measured edge of absorption, by our tests."], "structure": {"cell": {"a": 9.26, "b": 3.856, "c": 9.608, "beta": 100.75}, "sites": [["Rb", "2e", 0.0998, 0.25, 0.1769], ["Rb", "2e", 0.6568, 0.25, 0.0077], ["Ti", "2e", 0.1701, 0.25, 0.7152], ["Ti", "2e", 0.4816, 0.25, 0.6286], ["Ti", "2e", 0.7793, 0.25, 0.5254], ["O", "2e", 0.1385, 0.25, 0.8882], ["O", "2e", 0.2538, 0.25, 0.512], ["O", "2e", 0.3977, 0.25, 0.7838], ["O", "2e", 0.5445, 0.25, 0.4241], ["O", "2e", 0.6805, 0.25, 0.6929], ["O", "2e", 0.8203, 0.25, 0.3275], ["O", "2e", 0.9605, 0.25, 0.6241]], "relaxed_in": "r²SCAN", "starting_structure": "a guess, made by putting other elements into another crystal's structure, and relaxing or resizing it with learned potentials"}, "values": {"mean_charges_e": {"Rb": 0.85, "Ti": 2.3, "O": -1.23}, "charges_of_unlike_sites_e": {"O1": -1.19, "O2": -1.29, "O3": -1.23, "O4": -1.29, "O5": -1.22, "O6": -1.24, "O7": -1.15}, "mean_basin_volumes_Å3": {"Rb": 24.1, "Ti": 7.1, "O": 14.1}}, "ground_state": {"method": "r²SCAN", "program": "our DFT code", "energy_above_hull_meV_per_atom": 16, "magnetic_order": "none"}, "run_times": {"this_property": ["Our DFT code, r²SCAN single point with Bader charges (24 atoms, 108 k-points): 14 s on 16 vCPUs (Intel Xeon)."]}}